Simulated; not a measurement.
{"formula": "La3MoC3", "space_group": "Cmcm", "property": "plasma frequency and Fermi velocity", "method": {"name": "r²SCAN", "program": "The DFT code and BoltzTraP2 26.3.1", "known_error": "In our tests on 28 metals, its plasma frequencies missed the measured ones by 13% in the median and were mostly too high, most of all in the magnets Fe and FeSn, at 1.7 and 2.6 times the measured."}, "notes": ["BoltzTraP2 interpolated the bands from 336 irreducible k-points. The sums over the Fermi surface are at 300 K, without spin–orbit coupling. The plasma frequency is Drude's, unscreened. All electrons are taken to have one mean free path λ, which isn't calculated. Correlations that make electrons heavier are left out."], "structure": {"cell": {"a": 9.071, "b": 11.039, "c": 5.616}, "sites": [["La", "4c", 0, 0.1134, 0.25], ["La", "8g", 0.2046, 0.3828, 0.25], ["Mo", "4c", 0, 0.696, 0.25], ["C", "4c", 0, 0.8753, 0.25], ["C", "8g", 0.1951, 0.6205, 0.25]], "relaxed_in": "r²SCAN", "starting_structure": "a guess, made by putting other elements into a structure that a learned potential had relaxed, and scaling its cell"}, "values": {"plasma_frequency_eV": 2.23, "rms_fermi_velocity_1e5_m_per_s": 3.72, "resistivity_times_mean_free_path_1e-16_ohm_m2": 38.8, "lowest_plasma_frequency_eV": 1.24, "highest_plasma_frequency_eV": 3.42, "resistivity_times_mean_free_path_along_best_axis_1e-16_ohm_m2": 17.3, "resistivity_times_mean_free_path_along_worst_axis_1e-16_ohm_m2": 105}, "ground_state": {"method": "r²SCAN", "program": "dft", "energy_above_hull_meV_per_atom": 24, "magnetic_order": "none"}, "notes_on_the_results": {"notes": ["The plasma frequency is 3.42 eV along c, 1.29 along b and 1.24 along a, with a root mean square of 2.23. On their own k-mesh, these sums have 0.28 states per eV and atom at the Fermi level.", "The resistivity times λ is 17.3 × 10⁻¹⁶ Ω m² along c, 100 along b and 105 along a, with a harmonic mean of 38.8."]}, "run_times": {"this_property": ["r²SCAN single point with band energies, 5 runs (14 atoms, 180 k-points): from 15 s (bands at 137 k-points) to 29 s (bands at 320 k-points) on 16 vCPUs (AMD EPYC), summing to 1.8 min.", "BoltzTraP2, band interpolation and Boltzmann transport, 3 runs (14 atoms): from 4 s (5 bands, 54 irreducible k-points) to 4 s (6 bands, 336 irreducible k-points) on 4 vCPUs (AMD EPYC), summing to 12 s.", "Together these used 30 vCPU-minutes."]}}